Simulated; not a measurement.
{"material": "P2₁/c Co₂Al₉(101) on P-3m1 GeSb₄Te₇(0001)", "family": "metals on semiconductors and insulators", "design": {"substrate": "GeSb4Te7", "film": "Co2Al9", "fit": 1}, "method": "Our DFT code. r²SCAN+rVV10 with PAW at 480 eV and a dipole correction, on two stoichiometric slabs that meet at one interface, in vacuum. A metal's slab is about 12 Å thick, and another's about 18 to 22 Å, or less in the densest crystals. The learned potential PET-MAD, with D3, thins the strained film, relaxes each slab's far face, and searches the placings of a few stored endings. It moves a magnetic metal, and some other magnets, only as a whole, and those thin as a usual metal does. For up to three pairs of endings, DFT then relaxes up to 6 Å on each side of the interface, with the rest of the film rigid, and the same atoms of each slab alone. The values are those of the pair with the highest work of separation less the cost of its two cuts, which is the potential's less what the bare slabs gain in DFT. Band edges are the unstrained bulk crystals' in HSE06, plus spin–orbit shifts from r²SCAN in VASP where an element is as heavy as Cu (in a magnet, only with Se, Br, Te or I). They are lined up by the atoms' potentials in each slab's middle, and followed to the interface along any field there. Where a metal's carriers enter r²SCAN's own bands, they are read just behind the relaxed atoms. The crystals were relaxed once beforehand in VASP's r²SCAN+rVV10, and PET-MAD ranked their faces.", "check_against_measurements": {"summary": "The barriers were compared with published measurements on 249 pairs, whatever face was measured and with a pair's two barriers related by its measured gap, and were 0.45 eV off for electrons and 0.53 for holes (root mean square), with the largest misses on wide gaps. Their differences between two substrates under one metal beat predicting none, though for electrons only narrowly without the gaps of over 5 eV, but those between two metals on one substrate didn't: they were 0.44 eV off against 0.38, though 70% of those measured at 0.2 eV or more had the right sign. The works were compared with those of 62 pairs, mostly from liquid drops on ceramics or glass and then raised by 28% (the median by which the solid metals' calculated surface energies exceed their liquids' measured surface tensions), and were 0.76 J/m² too high on average, most of all on nitrides, SiC and diamond, and their differences were worse than predicting none (1.04 against 0.54 J/m²). The dipole is unchecked. Where two metals' barriers were calculated to differ by 0.65 eV or more, the measured difference was typically a third of that, so a ranking of metals is the calculation's, and may not hold in real contacts. The 25 electron barriers that were calculated at 0.6 eV or less, with 1.5 eV or more for holes, were 0.5 eV too low on average. About a fifth of the library was added after this comparison: most of its magnets, ordered alloys and semimetals, every crystal of over 24 atoms, and those with Pr, Nd or a noble gas. Eleven electron barriers with those metals, seven of them Cr's, were then 0.77 eV off, or 0.43 without Cr on BN, which was 2.2 eV too low. Three more were stopped unfinished.", "properties": {"electron barrier": {"bar": "missed, with an error in a change of substrate of 0.63 eV, against a bar of 0.40 and 1.31 for predicting no change", "least_change_taken_as_resolved": "0.65 eV"}, "hole barrier": {"bar": "missed, with an error in a change of substrate of 0.80 eV, against a bar of 0.40 and 1.71 for predicting no change", "least_change_taken_as_resolved": "0.8 eV"}}, "failed": {"a barrier's change between two metals on one substrate": "an error of 0.44 eV, against a bar of 0.40 and 0.38 for predicting no change", "work of separation": "an error in a change of 1.04 J/m², against a bar of 0.45 and 0.54 for predicting no change"}}, "known_limit": "Against measurements of liquid metals on crystals with a gap, this method's works of separation did worse than predicting no change. They are those of ideal, clean faces, and can be many times the measured ones, above all on diamond, SiC and nitrides.", "no_result": "The band edges of bulk GeSb₄Te₇ couldn't be calculated, so no DFT was run on the interface. The electrons did not reach self-consistency.", "run_times": ["r²SCAN+rVV10 potentials and edges of a bulk crystal in our DFT code (12 atoms): 17 s on 16 vCPUs (AMD EPYC).", "HSE06 band edges of a bulk crystal in our DFT code (12 atoms): 36 s on 16 vCPUs (AMD EPYC).", "a step, with no result: 393 s on 16 vCPUs (AMD EPYC).", "structure search with the learned potential PET-MAD and D3 (218 atoms): 1,091 s on 16 vCPUs (AMD EPYC)."]}